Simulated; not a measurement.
{"formula": "Ag2HgF8", "space_group": "P4/mcc", "property": "magnetic ground state among collinear orders", "method": {"name": "r²SCAN", "program": "dft", "known_error": "On insulators without a U in our tests, it told rightly whether a magnet has a net moment or is an antiferromagnet in 124 of 135, missed measured ordered moments by 0.4 μB on average, and gave an order to 9 of 22 that really have none. Its competing phases and elements may have used any of our builds. Put on one zero, their energies agreed within 0.13 meV per atom in nine of ten, but about one magnetic run in fifty ended in another state."}, "notes": ["The values leave out spin–orbit coupling.", "In our tests on oxides and fluorides of Cu or Ag that is beyond divalent, the gap in r²SCAN was typically 45 to 65% narrower than HSE06's, which may itself be too wide.", "With spin–orbit coupling a gap in r²SCAN is usually too narrow, so it needn't be nearer the real one than the gap without."], "values": {"magnetic_order": "none", "kind_of_order_is_decided_in_this_method": true, "net_moment_μB_per_formula_unit": 0.0}, "structure": {"cell": {"a": 5.588, "c": 10.576}, "sites": [["Ag", "4e", 0, 0.5, 0], ["Hg", "2a", 0, 0, 0.25], ["F", "16n", 0.1647, 0.3112, 0.1255]], "relaxed_in": "r²SCAN", "starting_structure": "a guess, made by putting other elements into another crystal's structure, and relaxing or resizing it with learned potentials"}, "ground_state": {"method": "r²SCAN", "program": "dft", "energy_above_hull_meV_per_atom": 0}, "notes_on_the_results": {"notes": ["No moments survive from a start with parallel spins."]}}